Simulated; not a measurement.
{"series": "Wet etching by HF with H₃O⁺, with 3 further water molecules: In(OH)₂(H₂O) bound to a metal through O", "what_changes": "the group that leaves", "about": "These values are gathered from the members' own records, and the series may have further members that aren't given here. A pair of members is compared in the methods that have both. The methods disagree on it if two put it in opposite orders, each by more than any stated margin, and it's otherwise too close to tell if one is within that margin. Signs are counted likewise. A percentage is null where the mean size is within the margin. Agreement between methods doesn't show that they're right.", "quantities": [{"quantity": "the free-energy barrier at 25 °C, in kJ/mol, as the largest rise from the separate reactants, their complex or an intermediate", "methods_and_checks": ["Each cluster is a free molecule, whose name gives the bond that breaks after a dash, or as atoms 1 and 2 of its SMILES, and one step's rate isn't a film's etch rate. The functionals' values are def2-TZVPD single points by PySCF 2.15.1, in SMD water unless another continuum is named, on B3LYP-D4's structures, which a learned potential proposed, and with B3LYP-D4's vibrations. Any CCSD(T) is Psi4 1.11's DLPNO, with MP2's correction to the basis limit and ωB97M-V's solvation. The separate reactants are the cluster alone, and the etchant with its waters, each at 1 mol/L but for water, which is pure. Every method's barrier is along the path whose top is the lowest found by ωB97M-V, though it may start from a minimum beside that path, and every method's highest free energy is on that same path, which needn't be the lowest by the other methods. These calculations missed their check against measurements. ωB97M-V's barriers are 13 kJ/mol (17%) off on average for molecules in water, and order 49 of 53 clearly different pairs rightly, but its differences are about as far off as the measured ones are large. Against films' etch rates it's 27 kJ/mol (30%) off for Si, Ge and their compounds, and 44 (54%) too low for metals' oxides. It orders only 24 of 35 clear pairs of films rightly, and wrongly makes nitride faster than silica in dilute HF, and Ge slower than Si in H₂O₂.", "A metal starts with at most four neighbours here, fewer than it has in many solids, and so may react far more easily than its film. Its levels include its uptake of water, which is taken to be fast, so they aren't like for like with a nonmetal's. It can take up only the case's own few waters, which it shares with any second metal, so it may still have too few.", "The etchant's parts start together, and the cost of bringing them together from a dilute bath is left out."], "members": [{"member": "In(OH)₂(H₂O)–OIn(OH)₂(H₂O)", "note": "Binding first. Its zero leaves out the coming together of HF and H₃O⁺ from a dilute bath, whose free energy is +21 kJ/mol by ωB97M-V at 1 mol/L, from three waters round each. The cluster's form has OH(In) and OH(In)(In) in place of the named form's O(In)(In) and OH₂(In), since none was found that is clearly lower by ωB97M-V. Its record lists a doubt.", "ωB97M-V": 51.1, "PBE0-D3(BJ)": 40.8, "r²SCAN-D4": 45.1, "LC-ωPBE-D3(BJ)": 43.6, "ωB97M-V in C-PCM": 67.0}, {"member": "In(OH)₂(H₂O)–OGa(OH)₂(H₂O)", "note": "Binding first. Its zero leaves out the coming together of HF and H₃O⁺ from a dilute bath, whose free energy is +21 kJ/mol by ωB97M-V at 1 mol/L, from three waters round each. The cluster's form has OH(Ga) and OH(Ga)(In) in place of the named form's O(Ga)(In) and OH₂(Ga), since none was found that is clearly lower by ωB97M-V.", "ωB97M-V": 45.3, "PBE0-D3(BJ)": 48.9, "r²SCAN-D4": 43.9, "LC-ωPBE-D3(BJ)": 48.8, "ωB97M-V in C-PCM": 42.1}, {"member": "In(OH)₂(H₂O)–OZn(OH)(H₂O)₂", "note": "Binding first. Its zero leaves out the coming together of HF and H₃O⁺ from a dilute bath, whose free energy is +21 kJ/mol by ωB97M-V at 1 mol/L, from three waters round each. The cluster's form has OH(In) and OH(In)(Zn) in place of the named form's O(In)(Zn) and OH₂(In), since none was found that is clearly lower by ωB97M-V.", "ωB97M-V": 48.1, "r²SCAN-D4": 38.6, "LC-ωPBE-D3(BJ)": 43.9, "ωB97M-V in C-PCM": 53.7}, {"member": "In(OH)₂(H₂O)–OSn(OH)₃", "note": "Binding first. Its zero leaves out the coming together of HF and H₃O⁺ from a dilute bath, whose free energy is +21 kJ/mol by ωB97M-V at 1 mol/L, from three waters round each.", "ωB97M-V": 47.1, "PBE0-D3(BJ)": 50.4, "r²SCAN-D4": 45.8, "LC-ωPBE-D3(BJ)": 48.2, "ωB97M-V in C-PCM": 41.7}]}, {"quantity": "the path's highest free energy above the separate reactants at 25 °C, in kJ/mol", "methods_and_checks": ["Each cluster is a free molecule, whose name gives the bond that breaks after a dash, or as atoms 1 and 2 of its SMILES, and one step's rate isn't a film's etch rate. The functionals' values are def2-TZVPD single points by PySCF 2.15.1, in SMD water unless another continuum is named, on B3LYP-D4's structures, which a learned potential proposed, and with B3LYP-D4's vibrations. Any CCSD(T) is Psi4 1.11's DLPNO, with MP2's correction to the basis limit and ωB97M-V's solvation. The separate reactants are the cluster alone, and the etchant with its waters, each at 1 mol/L but for water, which is pure. Every method's barrier is along the path whose top is the lowest found by ωB97M-V, though it may start from a minimum beside that path, and every method's highest free energy is on that same path, which needn't be the lowest by the other methods. These calculations missed their check against measurements. ωB97M-V's barriers are 13 kJ/mol (17%) off on average for molecules in water, and order 49 of 53 clearly different pairs rightly, but its differences are about as far off as the measured ones are large. Against films' etch rates it's 27 kJ/mol (30%) off for Si, Ge and their compounds, and 44 (54%) too low for metals' oxides. It orders only 24 of 35 clear pairs of films rightly, and wrongly makes nitride faster than silica in dilute HF, and Ge slower than Si in H₂O₂.", "A metal starts with at most four neighbours here, fewer than it has in many solids, and so may react far more easily than its film. Its levels include its uptake of water, which is taken to be fast, so they aren't like for like with a nonmetal's. It can take up only the case's own few waters, which it shares with any second metal, so it may still have too few.", "The etchant's parts start together, and the cost of bringing them together from a dilute bath is left out."], "members": [{"member": "In(OH)₂(H₂O)–OIn(OH)₂(H₂O)", "ωB97M-V": -102.8, "PBE0-D3(BJ)": -73.1, "r²SCAN-D4": -105.8, "LC-ωPBE-D3(BJ)": -91.5, "ωB97M-V in C-PCM": -121.3}, {"member": "In(OH)₂(H₂O)–OGa(OH)₂(H₂O)", "ωB97M-V": -85.3, "PBE0-D3(BJ)": -64.6, "r²SCAN-D4": -82.5, "LC-ωPBE-D3(BJ)": -71.2, "ωB97M-V in C-PCM": -104.1}, {"member": "In(OH)₂(H₂O)–OZn(OH)(H₂O)₂", "ωB97M-V": -78.9, "r²SCAN-D4": -81.8, "LC-ωPBE-D3(BJ)": -63.1, "ωB97M-V in C-PCM": -104.6}, {"member": "In(OH)₂(H₂O)–OSn(OH)₃", "ωB97M-V": -130.7, "PBE0-D3(BJ)": -92.7, "r²SCAN-D4": -129.8, "LC-ωPBE-D3(BJ)": -113.5, "ωB97M-V in C-PCM": -145.7}]}]}